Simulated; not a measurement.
{"formula": "Ti5GaSn2", "space_group": "I4/mcm", "property": "orbital make-up of the electronic states", "method": {"name": "r²SCAN, with Löwdin's projections of the states", "program": "our DFT code", "known_error": "In our tests on 61 crystals, our DFT code and VASP agreed within 0.05 eV on a centre and 1 point on a share nine times in ten, but another choice of orbitals often changes a share by 10 to 60% of itself, and typically moves a centre by 0.1 eV, or by 0.3 for an early metal's d and 0.7 for a metal's p."}, "notes": ["Our DFT code projects the states on free atoms' orbitals, made orthogonal by Löwdin's method, and our own script averages over energy, so counts and shares are approximate.", "A shell's centre is the mean energy of the middle 80% of its filled states, over all its element's atoms, and its marks are the means around their 10% and 90% points. Its count includes its share of the bonds, so a formally empty shell has one too.", "Energies are from the Fermi level, and states are counted down to −17 eV. A shell may have gaps between its marks, so its centre is a mean and needn't be a level. Weight in a distant band can pull a mark far out, and the centre too.", "Densities of states are of both spins, and are converged to about 5%, except beside narrow peaks and in dips. Those at the Fermi level are averaged over about 0.1 eV, so beside a steep edge they take in its tail.", "The rest of the states lies in shells that aren't named, such as most elements' outer s, or in no orbital, as between the atoms. Most metals' empty p shells aren't projected on, so their neighbours' counts and shares take in part of that weight.", "These states are calculated without spin–orbit coupling, which would split Sn 5p.", "The remaining notes are on the crystal's structure and ground state.", "r²SCAN can give a metal moments that are too large, or that the real one lacks, and can choose the wrong order."], "caution": "The crystal's structure or ground state is in some doubt; see the notes after the results.", "structure": {"cell": {"a": 10.571, "c": 5.12}, "sites": [["Ti", "4b", 0, 0.5, 0.25], ["Ti", "16k", 0.0735, 0.2162, 0], ["Ga", "4a", 0, 0, 0.25], ["Sn", "8h", 0.165, 0.665, 0]], "relaxed_in": "r²SCAN", "starting_structure": "a guess, made by putting other elements into another crystal's structure, and relaxing or resizing it with learned potentials"}, "values": {"filled_shells": {"Ti 3d": {"electrons_per_atom": 2.9, "centre_eV": -1.32, "lower_mark_eV": -4.0, "upper_mark_eV": -0.2}, "Ga 4s": {"electrons_per_atom": 1.1, "centre_eV": -6.82, "lower_mark_eV": -8.9, "upper_mark_eV": -3.1}, "Ga 4p": {"electrons_per_atom": 2.6, "centre_eV": -2.75, "lower_mark_eV": -6.8, "upper_mark_eV": -1.0}, "Sn 5s": {"electrons_per_atom": 1.4, "centre_eV": -8.09, "lower_mark_eV": -9.2, "upper_mark_eV": -5.4}, "Sn 5p": {"electrons_per_atom": 3.2, "centre_eV": -2.87, "lower_mark_eV": -4.8, "upper_mark_eV": -1.3}}, "states_at_the_fermi_level_per_eV_per_atom": 0.91, "mean_states_per_eV_per_atom_in_ranges_from_the_fermi_level": {"−1.5 to 0 eV": 0.93, "−0.3 to 0 eV": 0.87, "0 to 0.3 eV": 0.76, "0 to 1.5 eV": 0.88}, "shares_at_the_fermi_level_percent": {"Ti 3d": 85, "Sn 5p": 4, "Ga 4p": 3, "the rest": 8}, "states_at_the_fermi_level_per_eV_per_atom_of_its_element": {"Ti 3d": 1.23, "Ga 4s": 0.006, "Ga 4p": 0.18, "Sn 5s": 0.017, "Sn 5p": 0.15}}, "ground_state": {"method": "r²SCAN", "program": "our DFT code", "energy_above_hull_meV_per_atom": 0, "magnetic_order": "antiferromagnetic", "kind_of_order_is_decided_in_this_method": false}, "notes_on_the_results": {"notes": ["Within 1.5 eV of the Fermi level the density of states, per eV and atom and averaged over about 0.1 eV, is highest (1.15) at the upper end of that range. Within 1.5 eV of the Fermi level it is lowest (0.59) at +0.90 eV.", "The remaining notes are on the crystal's structure and ground state.", "The magnetic order is undecided, since the lowest states are too close to rank with confidence."]}, "run_times": {"this_property": ["Our DFT code, r²SCAN single point with density of states (32 atoms, 112 k-points, 637-point k-mesh for the density of states, spin-polarised): 2.6 min on 16 vCPUs (AMD EPYC)."]}}